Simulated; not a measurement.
{"material": "P-3m1 Mg₃Sb₂(10-11) on Imma Zn₂SnO₄(001) [spinel (100)]", "family": "junctions of semiconductors and insulators", "design": {"substrate": "Zn2SnO4", "film": "Mg3Sb2", "fit": 1}, "method": "One abrupt interface between two stoichiometric slabs in vacuum, at 0 K, with the film strained to the substrate. Indices are on the axes of each space group's standard setting. Each crystal was relaxed beforehand in r²SCAN+rVV10 in VASP. The learned potential PET-MAD ranked its faces and endings, and with D3 chose the arrangement, and but for magnetic metals and some other magnets set the film's thinning and inner displacements and each slab's far face, which DFT holds as they are. r²SCAN+rVV10 in our DFT code (PAW, 480 eV, dipole correction) relaxed up to 6 Å on each side of the interface, and the same atoms of each slab alone, for up to three pairs of endings. The values are those of the pair with the highest work of separation less the cost of its two cuts, which is the potential's less what the bare slabs gain in DFT. Band edges are those of the unstrained bulk crystals in HSE06, plus any spin–orbit shift from r²SCAN in VASP, lined up by the atoms' potentials in each slab's middle, and followed to the interface along any field there.", "check_against_measurements": {"summary": "The valence offsets were compared with published measurements on 103 pairs, whatever face was measured, and the conduction offsets on 40, many of them derived from measured gaps. They were 0.91 and 0.93 eV off (root mean square). Half of the valence offsets were within 0.38 eV, but 19 missed by over 1 eV, and the worst by 3.9 eV. Sorted afterwards, those with a face that is said to be made neutral by a partly filled plane, or with a warning of a field, did no better than predicting no change, and those with a gap of over 6 eV were about 1.2 eV off. The work and the dipole are unchecked. About a fifth of the library was added after this comparison: most of its magnets, ordered alloys and semimetals, every crystal of over 24 atoms, and those with Pr, Nd or a noble gas.", "properties": {"valence offset": {"bar": "missed, with a mean error in a change of 0.92 eV, against a bar of 0.35 and 1.76 for predicting no change", "least_change_taken_as_resolved": "0.95 eV"}, "conduction offset": {"bar": "missed, with a mean error in a change of 0.70 eV, against a bar of 0.35 and 1.42 for predicting no change", "least_change_taken_as_resolved": "0.95 eV"}}}, "known_limit": "Our DFT code often warns that a k-mesh, which is shifted off Γ, lacks the crystal's symmetry. For 107 bulk crystals with that warning, the HSE06 gaps were within 0.1 eV of VASP's. Its effect on the slabs is untested.", "warnings": ["Zn₂SnO₄ is a small ordered cell, which stands for a crystal whose mixed atoms are usually disordered. Its gap and band edges may differ from a random one's by a few tenths of an eV.", "Nothing tests how far the two crystals would react in time, or whether this interface could be grown. Other faces, endings or oxygen contents can give very different values."], "caution": "Some of these results are doubtful; see the notes after them.", "substrate": {"formula": "Zn2SnO4", "space_group": "Imma", "lattice_lengths_A": [5.984, 6.236, 8.66], "face": "(001)", "cells_in_the_ending": 1, "outer_planes_before_relaxing": "Zn, Zn₂O₄ at 0.9 Å, Zn at 1.9 Å", "on_the_relaxed_bare_face": "each element's outermost atom lies at a depth of 0.0 Å for Zn, 0.0 Å for O and 2.5 Å for Sn", "hse06_gap_eV": 2.82, "r2scan_rvv10_gap_without_spin_orbit_coupling_eV": 1.53, "spin_orbit_coupling_included": true, "bare_ionisation_energy_eV": 6.9, "bare_electron_affinity_eV": 4.09}, "film": {"formula": "Mg3Sb2", "space_group": "P-3m1", "lattice_lengths_A": [4.559, 4.559, 7.203], "face": "(10-11)", "cells_in_the_ending": 1, "outer_planes_before_relaxing": "Mg, Sb at 0.7 Å, Mg at 1.0 Å, Sb at 1.4 Å", "on_the_relaxed_bare_face": "each element's outermost atom lies at a depth of 0.0 Å for Mg and 0.4 Å for Sb", "note": "The lattice lengths are the unstrained crystal's, and the bare levels the strained film's.", "hse06_gap_eV": 0.52, "r2scan_rvv10_gap_without_spin_orbit_coupling_eV": 0.54, "spin_orbit_coupling_included": true, "bare_ionisation_energy_eV": 3.72, "bare_electron_affinity_eV": 3.21}, "fit": "3 cells of Mg₃Sb₂(10-11) on 3 of Zn₂SnO₄(001), with [11-2-3] along [110], in 112.0 Å² and 357 atoms; the film is strained by +1.4% and −1.7% in the plane and +0.7% along its normal", "values": {"valence_offset_eV": 3.01, "conduction_offset_eV": 0.72, "work_of_separation_J_per_m2": 1.54, "shortest_distance_across_A": 1.98, "interface_dipole_eV": -0.17, "alignment": "a broken gap (type III), with the lower conduction edge in Zn₂SnO₄ and the higher valence edge in Mg₃Sb₂"}, "standard_errors": {"valence_offset_eV": 0.2, "conduction_offset_eV": 0.2, "interface_dipole_eV": 0.2}, "definitions": {"valence_offset_eV": "The film's valence edge less the substrate's.", "conduction_offset_eV": "The film's conduction edge less the substrate's.", "work_of_separation_J_per_m2": "The energy to part the interface into two relaxed slabs, with the film still strained.", "shortest_distance_across_A": "The shortest distance between an atom of the substrate and one of the film.", "interface_dipole_eV": "How far joining raises the film's levels against the substrate's, from where a common vacuum level puts them.", "standard_errors": "Rough allowances for tied endings, a field in a slab, charge in r²SCAN's bands or a semimetal's gap on the k-mesh. They aren't statistical, and leave out the method's own error."}, "search": ["the learned potential PET-MAD, with D3's dispersion, relaxed 32 placings of 2 pairs of endings, and has a work of separation of 1.56 J/m² for this one", "Zn₂SnO₄ ends, before relaxing and in one cell of its face, in Zn, Zn₂O₄ at 0.9 Å, Zn at 1.9 Å", "Mg₃Sb₂ ends, before relaxing and in one cell of its face, in Mg, Sb at 0.7 Å, Mg at 1.0 Å, Sb at 1.4 Å", "Zn₂SnO₄'s indices are on its ordered cell's axes, and its (001) is the (100) face of its parent spinel"], "other_endings": ["in the same DFT with Zn₂SnO₄ ending in Sn₂O₄, Zn at 1.2 Å, Zn₂O₄ at 2.2 Å, which ranks 0.17 J/m² behind: valence offset +2.49 eV, conduction offset +0.19 eV, dipole −0.55 eV and work of separation 1.42 J/m², with a bare ionisation energy of 6.77 eV for Zn₂SnO₄ and Mg–O nearest across (its joined cell's furthest atom, of Mg, moved 2.93 Å; less sure, for charge in r²SCAN's own bands, states deep in a bare slab's gap, a rearranged joined cell and the start of a reaction or of mixing)"], "bonding": "shortest distance across 1.98 Å (Mg–O, the film's atom first); contacts within 1.17 times their covalent radii and 0.7 Å of both atoms' shortest: Mg–O 8.0 per nm² at 1.98–2.31 Å, Sb–Zn 4.5 per nm² at 2.51–2.57 Å, Mg–Zn 0.9 per nm² at 2.64 Å", "structure": {"cell_A": [[5.984, 6.236, 0.0], [-11.969, 6.236, 0.0], [0.0, 0.0, 64.0]], "symbols": "O O Sn Sn O O Zn O O Zn Zn O O Zn O O Sn Sn O O Zn O O Zn Zn O O Zn O O Sn Sn O O Zn O O Zn Zn O O Zn O O Sn Sn O O Zn O O Zn Zn O O Zn O O Sn Sn O O Zn O O Zn Zn O O Zn O O Sn Sn O O Zn O O Zn Zn O O Zn O O Sn Sn O O Zn O O Zn Zn O O Zn O O Sn Sn O O Zn O O Zn Zn O O Zn O O Sn Sn O O Zn O O Zn Zn O O Zn O O Sn Sn O O Zn O O Zn Zn O O Zn O O Sn Sn O O Zn O O Zn Zn O O Zn O O Sn Sn O O Zn O O Zn Zn O O Zn O O Sn Sn O O Zn O O Zn Zn O O Zn O O Sn Sn O O Zn O O Zn Zn O O Zn O O Sn Sn O O Zn O O Zn Zn O O Zn O O Sn Sn O O Zn O O Zn Zn O O Zn O O Sn Sn O O Zn O O Zn Zn O O Zn O O Sn Sn O O Zn O O Zn Zn O O Zn Mg Sb Mg Sb Mg Mg Sb Mg Sb Mg Mg Sb Mg Sb Mg Mg Sb Mg Sb Mg Mg Sb Mg Sb Mg Mg Sb Mg Sb Mg Mg Sb Mg Sb Mg Mg Sb Mg Sb Mg Mg Sb Mg Sb Mg Mg Sb Mg Sb Mg Mg Sb Mg Sb Mg Mg Sb Mg Sb Mg Mg Sb Mg Sb Mg Mg Sb Mg Sb Mg Mg Sb Mg Sb Mg Mg Sb Mg Sb Mg Mg Sb Mg Sb Mg Mg Sb Mg Sb Mg Mg Sb Mg Sb Mg Mg Sb Mg Sb Mg Mg Sb Mg Sb Mg", "substrate_atoms": 252, "positions_from_the_learned_potential_A": [[-7.32, 4.68, 7.61], [-4.65, 10.91, 7.61], [-5.99, 6.23, 7.82], [-5.99, 9.36, 7.82], [-4.67, 7.79, 7.67], [-1.32, 7.79, 7.67], [-2.99, 10.91, 8.79], [-5.99, 6.34, 9.83], [-5.99, 9.25, 9.83], [-4.46, 7.79, 9.82], [-1.53, 7.79, 9.81], [-3.0, 9.27, 9.94], [-3.0, 6.32, 9.94], [-5.98, 10.91, 10.85], [-4.38, 7.79, 11.99], [-1.6, 7.79, 11.99], [-2.99, 9.35, 11.99], [-2.99, 6.24, 11.99], [-7.59, 4.68, 12.03], [-4.38, 10.91, 12.03], [-5.98, 7.79, 13.22], [-2.99, 9.46, 14.03], [-8.98, 6.13, 14.03], [-7.48, 4.68, 14.16], [-4.49, 10.91, 14.16], [-5.98, 12.37, 14.29], [-5.98, 9.46, 14.29], [-2.99, 7.79, 15.1], [-7.38, 4.68, 16.32], [-4.59, 10.91, 16.32], [-5.98, 6.24, 16.32], [-5.98, 9.35, 16.32], [-4.59, 7.79, 16.33], [-1.4, 7.79, 16.33], [-8.98, 4.68, 17.55], [-5.98, 6.34, 18.36], [-5.98, 9.25, 18.36], [-4.49, 7.79, 18.49], [-1.5, 7.79, 18.49], [-2.99, 9.25, 18.62], [-2.99, 6.34, 18.62], [-5.98, 10.91, 19.43], [-4.39, 7.79, 20.65], [-1.59, 7.79, 20.65], [-2.99, 9.35, 20.65], [-2.99, 6.24, 20.65], [-7.58, 4.68, 20.66], [-4.39, 10.91, 20.66], [-5.98, 7.79, 21.88], [-2.99, 9.46, 22.69], [-8.98, 6.13, 22.69], [-7.48, 4.68, 22.82], [-4.49, 10.91, 22.82], [-5.98, 12.37, 22.95], [-5.98, 9.46, 22.95], [-2.99, 7.79, 23.76], [-7.38, 4.68, 24.98], [-4.59, 10.91, 24.98], [-5.98, 6.24, 24.98], [-5.98, 9.35, 24.98], [-4.59, 7.79, 24.99], [-1.4, 7.79, 24.99], [-8.98, 4.68, 26.21], [-5.96, 6.38, 27.02], [-5.96, 9.25, 27.03], [-4.45, 7.82, 27.14], [-1.51, 7.78, 27.16], [-2.96, 9.25, 27.33], [-2.99, 6.33, 27.36], [-5.9, 10.93, 28.04], [-4.36, 7.82, 29.35], [-1.6, 7.8, 29.43], [-3.0, 9.42, 29.36], [-3.0, 6.25, 29.4], [-7.47, 4.67, 29.34], [-4.36, 10.96, 29.33], [-5.98, 7.65, 30.44], [-2.92, 9.7, 31.43], [-8.85, 6.52, 31.46], [-5.94, 4.33, 30.6], [-4.64, 9.99, 32.29], [-0.5, 0.38, 31.65], [-6.19, 9.22, 31.56], [-1.95, 8.05, 32.07], [-7.32, 10.91, 7.61], [1.34, 4.68, 7.61], [-5.99, 12.47, 7.82], [-0.0, 3.12, 7.82], [1.32, 1.56, 7.67], [-7.31, 7.79, 7.67], [2.99, 4.67, 8.79], [-0.0, 0.1, 9.83], [-0.0, 3.01, 9.83], [-10.45, 7.79, 9.82], [-7.51, 7.79, 9.81], [-8.98, 9.27, 9.94], [-8.98, 6.32, 9.94], [-0.0, 4.68, 10.85], [-10.37, 7.79, 11.99], [-7.59, 7.79, 11.99], [-8.98, 9.35, 11.99], [-8.98, 6.24, 11.99], [4.38, 4.68, 12.03], [1.6, 4.68, 12.03], [0.0, 1.56, 13.22], [2.99, 3.22, 14.03], [2.99, 6.13, 14.03], [-7.48, 10.91, 14.16], [1.5, 4.68, 14.16], [0.0, 6.13, 14.29], [0.0, 3.22, 14.29], [-8.98, 7.79, 15.1], [-7.38, 10.91, 16.32], [1.4, 4.68, 16.32], [-11.97, 6.24, 16.32], [0.0, 3.12, 16.32], [1.4, 1.56, 16.33], [-7.38, 7.79, 16.33], [2.99, 4.68, 17.55], [0.0, 0.11, 18.36], [0.0, 3.01, 18.36], [-10.47, 7.79, 18.49], [-7.48, 7.79, 18.49], [-8.98, 9.25, 18.62], [-8.98, 6.34, 18.62], [0.0, 4.68, 19.43], [-10.38, 7.79, 20.65], [-7.58, 7.79, 20.65], [-8.98, 9.35, 20.65], [-8.98, 6.24, 20.65], [4.39, 4.68, 20.66], [1.59, 4.68, 20.66], [0.0, 1.56, 21.88], [2.99, 3.22, 22.69], [2.99, 6.13, 22.69], [-7.48, 10.91, 22.82], [1.5, 4.68, 22.82], [0.0, 6.13, 22.95], [0.0, 3.22, 22.95], [-8.98, 7.79, 23.76], [-7.38, 10.91, 24.98], [1.4, 4.68, 24.98], [-11.97, 6.24, 24.98], [0.0, 3.12, 24.98], [1.4, 1.56, 24.99], [-7.38, 7.79, 24.99], [2.99, 4.68, 26.21], [0.01, 0.13, 27.03], [-0.02, 3.0, 27.03], [-10.42, 7.76, 27.11], [-7.5, 7.78, 27.13], [-8.96, 9.25, 27.26], [-8.94, 6.3, 27.35], [-0.04, 4.66, 28.05], [-10.32, 7.81, 29.25], [-7.56, 7.78, 29.26], [-8.93, 9.36, 29.3], [-8.96, 6.24, 29.44], [4.44, 4.7, 29.26], [1.56, 4.62, 29.26], [-0.02, 1.68, 30.2], [3.1, 3.35, 31.35], [2.83, 6.02, 31.2], [-7.19, 10.99, 31.3], [1.45, 4.56, 31.48], [-0.1, 5.92, 31.91], [0.11, 3.08, 31.59], [-8.01, 8.16, 32.32], [-1.34, 4.68, 7.61], [-4.65, 4.68, 7.61], [-0.0, 6.23, 7.82], [-5.99, 3.12, 7.82], [1.32, 7.79, 7.67], [-1.32, 1.56, 7.67], [-2.99, 4.67, 8.79], [-0.0, 6.34, 9.83], [-0.0, 9.25, 9.83], [1.52, 7.79, 9.82], [-1.53, 1.56, 9.81], [-3.0, 3.03, 9.94], [2.99, 6.32, 9.94], [-5.98, 4.68, 10.85], [1.6, 7.79, 11.99], [-1.6, 1.56, 11.99], [-2.99, 3.12, 11.99], [2.99, 6.24, 11.99], [-1.6, 4.68, 12.03], [-4.38, 4.68, 12.03], [0.0, 7.79, 13.22], [-2.99, 3.22, 14.03], [-2.99, 6.13, 14.03], [-1.5, 4.68, 14.16], [-4.49, 4.68, 14.16], [-5.98, 6.13, 14.29], [-5.98, 3.22, 14.29], [-2.99, 1.56, 15.1], [-1.4, 4.68, 16.32], [-4.59, 4.68, 16.32], [0.0, 6.24, 16.32], [-5.98, 3.12, 16.32], [1.4, 7.79, 16.33], [-1.4, 1.56, 16.33], [-2.99, 4.68, 17.55], [0.0, 6.34, 18.36], [0.0, 9.25, 18.36], [1.5, 7.79, 18.49], [-1.5, 1.56, 18.49], [-2.99, 3.01, 18.62], [2.99, 6.34, 18.62], [-5.98, 4.68, 19.43], [1.59, 7.79, 20.65], [-1.59, 1.56, 20.65], [-2.99, 3.12, 20.65], [2.99, 6.24, 20.65], [-1.59, 4.68, 20.66], [-4.39, 4.68, 20.66], [0.0, 7.79, 21.88], [-2.99, 3.22, 22.69], [-2.99, 6.13, 22.69], [-1.5, 4.68, 22.82], [-4.49, 4.68, 22.82], [-5.98, 6.13, 22.95], [-5.98, 3.22, 22.95], [-2.99, 1.56, 23.76], [-1.4, 4.68, 24.98], [-4.59, 4.68, 24.98], [0.0, 6.24, 24.98], [-5.98, 3.12, 24.98], [1.4, 7.79, 24.99], [-1.4, 1.56, 24.99], [-2.99, 4.68, 26.21], [-0.03, 6.35, 27.04], [-0.02, 9.23, 27.02], [1.49, 7.81, 27.1], [-1.52, 1.59, 27.1], [-3.04, 3.06, 27.32], [2.97, 6.36, 27.2], [-6.03, 4.7, 27.88], [1.56, 7.76, 29.26], [-1.7, 1.58, 29.22], [-3.07, 3.12, 29.36], [2.96, 6.18, 29.21], [-1.64, 4.66, 29.43], [-4.45, 4.68, 29.34], [0.13, 7.35, 30.52], [-2.9, 3.09, 31.46], [-2.9, 6.41, 31.44], [-1.37, 4.44, 31.53], [-4.4, 6.02, 32.63], [-6.04, 5.98, 31.65], [0.06, 8.98, 31.63], [-2.26, 1.2, 32.13], [4.33, 5.61, 56.39], [-2.92, 1.8, 56.0], [0.15, 2.55, 55.31], [-0.89, 5.35, 55.38], [1.79, 5.64, 54.51], [-2.74, 2.0, 53.18], [-0.02, 2.35, 52.43], [-0.94, 5.25, 52.24], [2.03, 5.99, 51.74], [4.75, 6.31, 51.04], [0.2, 2.66, 49.67], [-1.07, 5.06, 48.97], [1.94, 5.84, 48.61], [4.95, 6.63, 48.25], [-2.31, 2.8, 47.56], [-0.87, 5.38, 46.18], [1.85, 5.7, 45.49], [4.86, 6.49, 45.13], [-2.11, 3.11, 44.77], [0.61, 3.44, 44.07], [2.04, 6.02, 42.69], [4.76, 6.34, 42.0], [-2.2, 2.97, 41.64], [0.81, 3.75, 41.28], [-0.46, 6.16, 40.59], [4.96, 6.66, 39.21], [-2.3, 2.85, 38.45], [0.7, 3.56, 37.91], [3.78, 4.41, 37.86], [2.43, 6.82, 37.16], [-1.93, 2.99, 35.52], [0.8, 3.48, 34.99], [3.7, 4.27, 34.97], [2.67, 7.02, 34.43], [0.52, 1.57, 32.85], [0.34, 7.69, 56.39], [-6.91, 3.87, 56.0], [-3.84, 4.63, 55.31], [-4.88, 7.43, 55.38], [-2.2, 7.72, 54.51], [-6.73, 4.07, 53.18], [-4.01, 4.43, 52.43], [-4.93, 7.33, 52.24], [-1.96, 8.07, 51.74], [0.76, 8.39, 51.04], [-3.79, 4.73, 49.67], [-5.06, 7.14, 48.97], [-2.05, 7.92, 48.61], [0.96, 8.71, 48.25], [-6.3, 4.88, 47.56], [-4.86, 7.45, 46.18], [-2.14, 7.78, 45.49], [0.87, 8.56, 45.13], [-6.1, 5.19, 44.77], [-3.38, 5.52, 44.07], [-1.95, 8.1, 42.69], [0.77, 8.42, 42.0], [-6.19, 5.05, 41.64], [-3.18, 5.83, 41.28], [-4.45, 8.24, 40.59], [0.97, 8.74, 39.21], [-6.32, 4.88, 38.36], [-3.3, 5.61, 38.02], [-0.26, 6.39, 37.85], [-1.55, 8.73, 37.16], [-6.18, 5.06, 35.46], [-3.41, 5.32, 34.85], [-0.04, 6.24, 33.87], [-1.62, 8.98, 34.44], [-4.39, 2.97, 32.87], [-3.65, 9.77, 56.39], [-10.9, 5.95, 56.0], [-7.83, 6.71, 55.31], [3.1, 3.27, 55.38], [-6.19, 9.79, 54.51], [-10.72, 6.15, 53.18], [-8.0, 6.51, 52.43], [3.05, 3.18, 52.24], [-5.95, 10.14, 51.74], [-3.23, 10.47, 51.04], [-7.78, 6.81, 49.67], [-9.05, 9.22, 48.97], [-6.04, 10.0, 48.61], [-3.03, 10.79, 48.25], [-10.29, 6.95, 47.56], [3.12, 3.3, 46.18], [-6.13, 9.86, 45.49], [-3.12, 10.64, 45.13], [-10.09, 7.27, 44.77], [-7.37, 7.6, 44.07], [-5.94, 10.17, 42.69], [-3.22, 10.5, 42.0], [-10.18, 7.13, 41.64], [-7.17, 7.91, 41.28], [3.53, 4.08, 40.59], [-3.02, 10.82, 39.21], [-10.26, 6.99, 38.48], [-7.28, 7.74, 38.13], [-4.29, 8.47, 37.9], [-5.47, 10.94, 37.14], [-9.91, 7.22, 35.61], [-7.23, 7.66, 34.79], [-4.45, 8.6, 35.1], [-5.44, 11.31, 34.36], [-7.89, 5.12, 32.41]], "relaxed_positions_A": [[-7.32, 4.68, 7.61], [-4.65, 10.91, 7.61], [-5.99, 6.23, 7.82], [-5.99, 9.36, 7.82], [-4.67, 7.79, 7.67], [-1.32, 7.79, 7.67], [-2.99, 10.91, 8.79], [-5.99, 6.34, 9.83], [-5.99, 9.25, 9.83], [-4.46, 7.79, 9.82], [-1.53, 7.79, 9.81], [-3.0, 9.27, 9.94], [-3.0, 6.32, 9.94], [-5.98, 10.91, 10.85], [-4.38, 7.79, 11.99], [-1.6, 7.79, 11.99], [-2.99, 9.35, 11.99], [-2.99, 6.24, 11.99], [-7.59, 4.68, 12.03], [-4.38, 10.91, 12.03], [-5.98, 7.79, 13.22], [-2.99, 9.46, 14.03], [-8.98, 6.13, 14.03], [-7.48, 4.68, 14.16], [-4.49, 10.91, 14.16], [-5.98, 12.37, 14.29], [-5.98, 9.46, 14.29], [-2.99, 7.79, 15.1], [-7.38, 4.68, 16.32], [-4.59, 10.91, 16.32], [-5.98, 6.24, 16.32], [-5.98, 9.35, 16.32], [-4.59, 7.79, 16.33], [-1.4, 7.79, 16.33], [-8.98, 4.68, 17.55], [-5.98, 6.34, 18.36], [-5.98, 9.25, 18.36], [-4.49, 7.79, 18.49], [-1.5, 7.79, 18.49], [-2.99, 9.25, 18.62], [-2.99, 6.34, 18.62], [-5.98, 10.91, 19.43], [-4.39, 7.79, 20.65], [-1.59, 7.79, 20.65], [-2.99, 9.35, 20.65], [-2.99, 6.24, 20.65], [-7.58, 4.68, 20.66], [-4.39, 10.91, 20.66], [-5.98, 7.79, 21.88], [-2.99, 9.46, 22.69], [-8.98, 6.13, 22.69], [-7.48, 4.68, 22.82], [-4.49, 10.91, 22.82], [-5.98, 12.37, 22.95], [-5.98, 9.46, 22.95], [-2.99, 7.79, 23.76], [-7.38, 4.68, 24.98], [-4.59, 10.91, 24.98], [-5.98, 6.24, 24.98], [-5.98, 9.35, 24.98], [-4.59, 7.79, 24.99], [-1.4, 7.79, 24.99], [-8.98, 4.68, 26.21], [-5.96, 6.38, 27.01], [-5.96, 9.24, 27.01], [-4.44, 7.82, 27.15], [-1.51, 7.78, 27.19], [-2.96, 9.26, 27.33], [-2.99, 6.31, 27.36], [-5.9, 10.92, 28.03], [-4.36, 7.83, 29.29], [-1.59, 7.81, 29.39], [-2.99, 9.42, 29.37], [-3.0, 6.25, 29.41], [-7.5, 4.7, 29.33], [-4.38, 10.94, 29.33], [-5.97, 7.64, 30.38], [-2.88, 9.74, 31.42], [-9.1, 6.61, 31.52], [-6.02, 4.34, 30.65], [-4.55, 9.88, 32.41], [-0.39, 0.31, 31.53], [-6.12, 9.2, 31.54], [-1.96, 8.07, 32.11], [-7.32, 10.91, 7.61], [1.34, 4.68, 7.61], [-5.99, 12.47, 7.82], [-0.0, 3.12, 7.82], [1.32, 1.56, 7.67], [-7.31, 7.79, 7.67], [2.99, 4.67, 8.79], [-0.0, 0.1, 9.83], [-0.0, 3.01, 9.83], [-10.45, 7.79, 9.82], [-7.51, 7.79, 9.81], [-8.98, 9.27, 9.94], [-8.98, 6.32, 9.94], [-0.0, 4.68, 10.85], [-10.37, 7.79, 11.99], [-7.59, 7.79, 11.99], [-8.98, 9.35, 11.99], [-8.98, 6.24, 11.99], [4.38, 4.68, 12.03], [1.6, 4.68, 12.03], [0.0, 1.56, 13.22], [2.99, 3.22, 14.03], [2.99, 6.13, 14.03], [-7.48, 10.91, 14.16], [1.5, 4.68, 14.16], [0.0, 6.13, 14.29], [0.0, 3.22, 14.29], [-8.98, 7.79, 15.1], [-7.38, 10.91, 16.32], [1.4, 4.68, 16.32], [-11.97, 6.24, 16.32], [0.0, 3.12, 16.32], [1.4, 1.56, 16.33], [-7.38, 7.79, 16.33], [2.99, 4.68, 17.55], [0.0, 0.11, 18.36], [0.0, 3.01, 18.36], [-10.47, 7.79, 18.49], [-7.48, 7.79, 18.49], [-8.98, 9.25, 18.62], [-8.98, 6.34, 18.62], [0.0, 4.68, 19.43], [-10.38, 7.79, 20.65], [-7.58, 7.79, 20.65], [-8.98, 9.35, 20.65], [-8.98, 6.24, 20.65], [4.39, 4.68, 20.66], [1.59, 4.68, 20.66], [0.0, 1.56, 21.88], [2.99, 3.22, 22.69], [2.99, 6.13, 22.69], [-7.48, 10.91, 22.82], [1.5, 4.68, 22.82], [0.0, 6.13, 22.95], [0.0, 3.22, 22.95], [-8.98, 7.79, 23.76], [-7.38, 10.91, 24.98], [1.4, 4.68, 24.98], [-11.97, 6.24, 24.98], [0.0, 3.12, 24.98], [1.4, 1.56, 24.99], [-7.38, 7.79, 24.99], [2.99, 4.68, 26.21], [0.0, 0.13, 27.01], [-0.02, 3.0, 27.01], [-10.42, 7.76, 27.11], [-7.5, 7.77, 27.15], [-8.95, 9.25, 27.25], [-8.95, 6.29, 27.35], [-0.05, 4.66, 28.07], [-10.33, 7.82, 29.21], [-7.6, 7.77, 29.28], [-8.94, 9.38, 29.3], [-9.01, 6.24, 29.46], [4.44, 4.7, 29.21], [1.57, 4.63, 29.23], [-0.07, 1.7, 30.1], [3.18, 3.39, 31.33], [2.82, 6.09, 31.19], [-7.03, 10.97, 31.22], [1.53, 4.59, 31.57], [-0.11, 5.87, 31.88], [0.3, 2.99, 31.5], [-7.81, 8.31, 32.37], [-1.34, 4.68, 7.61], [-4.65, 4.68, 7.61], [-0.0, 6.23, 7.82], [-5.99, 3.12, 7.82], [1.32, 7.79, 7.67], [-1.32, 1.56, 7.67], [-2.99, 4.67, 8.79], [-0.0, 6.34, 9.83], [-0.0, 9.25, 9.83], [1.52, 7.79, 9.82], [-1.53, 1.56, 9.81], [-3.0, 3.03, 9.94], [2.99, 6.32, 9.94], [-5.98, 4.68, 10.85], [1.6, 7.79, 11.99], [-1.6, 1.56, 11.99], [-2.99, 3.12, 11.99], [2.99, 6.24, 11.99], [-1.6, 4.68, 12.03], [-4.38, 4.68, 12.03], [0.0, 7.79, 13.22], [-2.99, 3.22, 14.03], [-2.99, 6.13, 14.03], [-1.5, 4.68, 14.16], [-4.49, 4.68, 14.16], [-5.98, 6.13, 14.29], [-5.98, 3.22, 14.29], [-2.99, 1.56, 15.1], [-1.4, 4.68, 16.32], [-4.59, 4.68, 16.32], [0.0, 6.24, 16.32], [-5.98, 3.12, 16.32], [1.4, 7.79, 16.33], [-1.4, 1.56, 16.33], [-2.99, 4.68, 17.55], [0.0, 6.34, 18.36], [0.0, 9.25, 18.36], [1.5, 7.79, 18.49], [-1.5, 1.56, 18.49], [-2.99, 3.01, 18.62], [2.99, 6.34, 18.62], [-5.98, 4.68, 19.43], [1.59, 7.79, 20.65], [-1.59, 1.56, 20.65], [-2.99, 3.12, 20.65], [2.99, 6.24, 20.65], [-1.59, 4.68, 20.66], [-4.39, 4.68, 20.66], [0.0, 7.79, 21.88], [-2.99, 3.22, 22.69], [-2.99, 6.13, 22.69], [-1.5, 4.68, 22.82], [-4.49, 4.68, 22.82], [-5.98, 6.13, 22.95], [-5.98, 3.22, 22.95], [-2.99, 1.56, 23.76], [-1.4, 4.68, 24.98], [-4.59, 4.68, 24.98], [0.0, 6.24, 24.98], [-5.98, 3.12, 24.98], [1.4, 7.79, 24.99], [-1.4, 1.56, 24.99], [-2.99, 4.68, 26.21], [-0.03, 6.34, 27.03], [-0.02, 9.24, 27.01], [1.49, 7.81, 27.12], [-1.55, 1.6, 27.09], [-3.06, 3.07, 27.32], [2.97, 6.35, 27.2], [-6.02, 4.7, 27.91], [1.55, 7.76, 29.24], [-1.72, 1.58, 29.16], [-3.1, 3.12, 29.38], [2.95, 6.19, 29.22], [-1.64, 4.66, 29.42], [-4.48, 4.69, 29.37], [0.13, 7.33, 30.54], [-2.8, 3.06, 31.44], [-2.99, 6.53, 31.42], [-1.22, 4.29, 31.51], [-4.48, 6.05, 32.58], [-6.17, 6.03, 31.62], [0.12, 8.96, 31.61], [-2.07, 1.11, 32.21], [4.37, 5.59, 56.46], [-2.89, 1.78, 56.07], [0.18, 2.53, 55.37], [-0.86, 5.33, 55.44], [1.83, 5.62, 54.58], [-2.71, 1.98, 53.24], [0.01, 2.33, 52.49], [-0.91, 5.23, 52.31], [2.07, 5.97, 51.8], [4.78, 6.29, 51.11], [0.23, 2.64, 49.73], [-1.04, 5.04, 49.04], [1.97, 5.83, 48.68], [4.98, 6.61, 48.31], [-2.27, 2.78, 47.62], [-0.84, 5.36, 46.24], [1.88, 5.68, 45.55], [4.89, 6.47, 45.19], [-2.08, 3.09, 44.83], [0.64, 3.42, 44.14], [2.08, 6.0, 42.76], [4.79, 6.32, 42.07], [-2.17, 2.95, 41.71], [0.84, 3.73, 41.34], [-0.43, 6.14, 40.65], [4.99, 6.64, 39.27], [-2.27, 2.82, 38.44], [0.78, 3.56, 37.78], [3.81, 4.37, 37.9], [2.45, 6.8, 37.18], [-1.89, 3.03, 35.52], [0.81, 3.41, 34.76], [3.65, 4.3, 34.98], [2.67, 7.06, 34.42], [1.12, 1.27, 32.41], [0.38, 7.67, 56.46], [-6.88, 3.86, 56.07], [-3.81, 4.61, 55.37], [-4.85, 7.41, 55.44], [-2.16, 7.7, 54.58], [-6.7, 4.05, 53.24], [-3.98, 4.41, 52.49], [-4.9, 7.31, 52.31], [-1.92, 8.05, 51.8], [0.79, 8.37, 51.11], [-3.76, 4.72, 49.73], [-5.03, 7.12, 49.04], [-2.02, 7.9, 48.68], [0.99, 8.69, 48.31], [-6.26, 4.86, 47.62], [-4.83, 7.44, 46.24], [-2.11, 7.76, 45.55], [0.9, 8.55, 45.19], [-6.07, 5.17, 44.83], [-3.35, 5.5, 44.14], [-1.91, 8.08, 42.76], [0.8, 8.4, 42.07], [-6.16, 5.03, 41.71], [-3.15, 5.81, 41.34], [-4.42, 8.22, 40.65], [1.0, 8.72, 39.27], [-6.32, 4.84, 38.37], [-3.24, 5.61, 38.34], [-0.24, 6.35, 37.9], [-1.56, 8.67, 37.19], [-6.15, 5.01, 35.48], [-3.46, 5.32, 34.74], [-0.08, 6.24, 33.85], [-1.56, 8.97, 34.45], [-4.31, 2.98, 32.82], [-3.61, 9.75, 56.46], [-10.87, 5.93, 56.07], [-7.8, 6.69, 55.37], [3.13, 3.25, 55.44], [-6.15, 9.78, 54.58], [-10.69, 6.13, 53.24], [-7.97, 6.49, 52.49], [3.08, 3.16, 52.31], [-5.91, 10.12, 51.8], [-3.2, 10.45, 51.11], [-7.75, 6.79, 49.73], [-9.02, 9.2, 49.04], [-6.01, 9.98, 48.68], [-3.0, 10.77, 48.31], [-10.25, 6.94, 47.62], [3.15, 3.28, 46.24], [-6.1, 9.84, 45.55], [-3.09, 10.62, 45.19], [-10.05, 7.25, 44.83], [-7.34, 7.58, 44.14], [-5.9, 10.16, 42.76], [-3.19, 10.48, 42.07], [-10.15, 7.11, 41.71], [-7.14, 7.89, 41.34], [3.56, 4.06, 40.65], [-2.99, 10.8, 39.27], [-10.25, 6.95, 38.46], [-7.3, 7.71, 38.34], [-4.29, 8.42, 37.94], [-5.45, 10.87, 37.15], [-10.02, 7.19, 35.6], [-7.33, 7.54, 34.77], [-4.39, 8.34, 35.1], [-5.47, 11.22, 34.37], [-7.96, 5.32, 32.51]], "largest_force_eV_per_A": 0.022}, "notes_on_the_results": {"warnings": ["The slab of Zn₂SnO₄ carries a field, by which its levels are put 0.39 eV lower at the interface than in its middle. The values are less sure for that.", "In r²SCAN's narrower gaps the two crystals' bands overlap, so charge that passes between them may make the offsets too small.", "The joined cell has rearranged, moving an atom of Zn in Zn₂SnO₄ by 1.8 Å and an atom of Mg in Mg₃Sb₂ by 2.1 Å, and another search could end elsewhere.", "The crystals have begun to react or mix, and the values include that. These atoms have lost at least half of their shortest bonds to their own crystal, and are bonded to the other: 1 O of Zn₂SnO₄ (from Zn to Mg) and 2 Zn of Zn₂SnO₄ (from O to Sb)."]}, "run_times": ["structure search with the learned potential PET-MAD and D3 (357 atoms): 1,898 s on 16 vCPUs (AMD EPYC).", "r²SCAN+rVV10 potentials and edges of a bulk crystal in our DFT code, 2 runs (5 to 14 atoms): 9 to 10 s each on 16 vCPUs (AMD EPYC).", "HSE06 band edges of a bulk crystal in our DFT code, 2 runs (5 to 14 atoms): 8 to 15 s each on 16 vCPUs (AMD EPYC).", "r²SCAN+rVV10 relaxation of a slab in our DFT code, 5 runs (105 to 357 atoms): 169 to 2,777 s each on 16 vCPUs (AMD EPYC).", "r²SCAN+rVV10 single point of a slab in our DFT code, 2 runs (357 atoms): 524 to 551 s each on 60 vCPUs (AMD EPYC).", "r²SCAN+rVV10 single point of a slab in our DFT code, 3 runs (105 to 252 atoms): 114 to 496 s each on 16 vCPUs (AMD EPYC)."]}